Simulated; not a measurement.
{"formula": "Eu4P2I3", "space_group": "P-3m1", "property": "magnetic ground state among collinear orders", "method": {"name": "r²SCAN+rVV10", "program": "dft", "known_error": "On compounds whose moments are Eu's in our tests, it told rightly whether a magnet has a net moment or is an antiferromagnet in 40 of 65, gave a net moment to 25 of the 51 antiferromagnets, and gave moments to all 6 that have no magnetic order. Its competing phases and elements may have used any of our builds. Put on one zero, their energies agreed within 0.13 meV per atom in nine of ten, but about one magnetic run in fifty ended in another state."}, "notes": ["The moments are spins alone, and a site's is that within a sphere whose radius is about 0.4 of its atom's shortest bond.", "A label such as Eu1 counts that element's sites, in the structure's order.", "The values with spin–orbit coupling rest on a further run, with no atom moved and the spins started along c. All the others leave it out.", "The polarisation is averaged over about 0.1 eV.", "r²SCAN can make the volume of a compound of divalent Eu 5% too small."], "caution": "Some of these results are doubtful; see the notes after them.", "values": {"magnetic_order": "ferromagnetic", "kind_of_order_is_decided_in_this_method": false, "net_moment_μB_per_formula_unit": 27.0, "magnetisation_T": 1.06, "site_moments_μB": {"Eu1": 6.66, "Eu2": 6.71, "P": -0.14, "I2": -0.05}, "spin_polarisation_at_fermi_level_percent": 100, "whole_band_gap_of_the_insulating_spin_eV": 2.01, "with_spin_orbit": {"sizes_of_spin_moments_μB": {"Eu": 6.65}, "net_spin_moment_μB_per_formula_unit": 26.92}, "without_it_on_the_same_k_points": {"sizes_of_spin_moments_μB": {"Eu": 6.69}, "net_spin_moment_μB_per_formula_unit": 27.0}, "list_of_orders": [{"order": "parallel spins", "energy_meV_per_magnetic_atom": 0}, {"order": "spins opposed in none of the Eu1–Eu2 pairs at 4.01 Å, none of the Eu2–Eu2 pairs at 5.26 Å, none at 6.82 Å and all of the Eu1–Eu1 pairs at 7.38 Å", "energy_meV_per_magnetic_atom": 0.0}, {"order": "spins opposed in none of the Eu1–Eu2 pairs at 4.01 Å, all of the Eu2–Eu2 pairs at 5.26 Å, all at 6.82 Å and all of the Eu1–Eu1 pairs at 7.38 Å", "energy_meV_per_magnetic_atom": 0.9}]}, "structure": {"cell": {"a": 4.339, "c": 18.265}, "sites": [["Eu", "2c", 0, 0, 0.2981], ["Eu", "2d", "1/3", "2/3", 0.1266], ["P", "2d", "1/3", "2/3", 0.7943], ["I", "1a", 0, 0, 0], ["I", "2d", "1/3", "2/3", 0.4068]], "relaxed_in": "r²SCAN+rVV10", "starting_structure": "a guess, made by putting other elements into another crystal's structure, and relaxing or resizing it with learned potentials"}, "ground_state": {"method": "r²SCAN+rVV10", "program": "dft", "energy_above_hull_meV_per_atom": 0}, "notes_on_the_results": {"notes": ["By their coarse meshes of k-points, the list's energies can be several meV off.", "The magnetic order is undecided, since the lowest states are too close to rank with confidence. One of them has opposed spins and no net moment, and the values are for another. The pairs that I bridges at over 140° are Eu–I–Eu at 6.82 Å (180°).", "This is the lowest state found from 19 collinear starts. The list's distances and energies, per Eu, are from rougher runs with fewer k-points, on the structure relaxed from parallel spins. With the full k-points, and relaxed only where that promised a gain, the best other state lies within 0.1 meV per Eu of it. The list leaves out further states, from +1.0 up.", "It is a half-metal, with its gap in the minority spin. r²SCAN puts europium's filled 4f states too high, which often closes a gap, and then makes its magnetic order and spin polarisation unreliable. In that functional the crystal's electrons nearly fill whole bands, so the real one may well be a semiconductor.", "Spin–orbit coupling takes the ground state's density of states at the Fermi level from 1.32 to 2.37 per eV per atom. So large a change may come from a sharp peak, and is then unreliable.", "r²SCAN+rVV10 can choose the wrong magnetic order in a metal."]}}